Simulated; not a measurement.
{"formula": "Rb3LuSb2O6", "space_group": "P-3m1", "property": "Bader charges", "method": {"name": "r²SCAN, with Bader's analysis of the density", "program": "our DFT code", "known_error": "In our tests on over 100 crystals, our DFT code's and VASP's mean charges of an element differed by 0.01 e in the median, and by about 0.3 e at most, in perchlorates, where our DFT code's match a calculation with all the electrons."}, "notes": ["A Bader charge is not an oxidation state: in a salt it's usually smaller, and in an alloy it also counts how the atoms share the space.", "Our own script averages the atoms' charges, and gives any maximum of the density on a bond between two like atoms of a non-metal or metalloid to those atoms.", "The values leave out spin–orbit coupling.", "The remaining notes are on the crystal's structure and ground state.", "The gap in r²SCAN is typically 20 to 30% too narrow, by our tests."], "values": {"mean_charges_e": {"Rb": 0.83, "Lu": 2.26, "Sb": 1.72, "O": -1.36}, "mean_basin_volumes_Å3": {"Rb": 24.8, "Lu": 12.0, "Sb": 27.1, "O": 16.1}}, "structure": {"cell": {"a": 6.077, "c": 7.424}, "sites": [["Rb", "1a", 0, 0, 0], ["Rb", "2d", "1/3", "2/3", 0.3409], ["Lu", "1b", 0, 0, 0.5], ["Sb", "2d", "1/3", "2/3", 0.8], ["O", "6i", 0.1712, 0.8288, 0.6768]], "relaxed_in": "r²SCAN", "starting_structure": "a guess, made by putting other elements into another crystal's structure, and relaxing or resizing it with learned potentials"}, "ground_state": {"method": "r²SCAN", "program": "our DFT code", "energy_above_hull_meV_per_atom": 0, "magnetic_order": "none"}, "run_times": {"this_property": ["Our DFT code, r²SCAN single point with Bader charges (12 atoms, 144 k-points): 20 s on 4 vCPUs (Intel Xeon)."]}}